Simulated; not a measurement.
{"series": "Wet etching by F⁻ with NH₄⁺, with 3 further water molecules: A bond on an edge of a ten-atom cage cut from silicon and capped with H, as on a (100) face", "what_changes": "the centre's groups", "about": "These values are gathered from the members' own records, and the series may have further members that aren't given here. A pair of members is compared in the methods that have both. The methods disagree on it if two put it in opposite orders, each by more than any stated margin, and it's otherwise too close to tell if one is within that margin. Signs are counted likewise. A percentage is null where the mean size is within the margin. Agreement between methods doesn't show that they're right.", "quantities": [{"quantity": "the free-energy barrier at 25 °C, in kJ/mol, as the largest rise from the separate reactants, their complex or an intermediate", "methods_and_checks": ["Each cluster is a free molecule, whose name gives the bond that breaks after a dash, or as atoms 1 and 2 of its SMILES, and one step's rate isn't a film's etch rate. The functionals' values are def2-TZVPD single points by PySCF 2.15.1, in SMD water unless another continuum is named, on B3LYP-D4's structures, which a learned potential proposed, and with B3LYP-D4's vibrations. Any CCSD(T) is Psi4 1.11's DLPNO, with MP2's correction to the basis limit and ωB97M-V's solvation. The separate reactants are the cluster alone, and the etchant with its waters, each at 1 mol/L but for water, which is pure. Every method's barrier is along the path whose top is the lowest found by ωB97M-V, though it may start from a minimum beside that path, and every method's highest free energy is on that same path, which needn't be the lowest by the other methods. These calculations missed their check against measurements. ωB97M-V's barriers are 13 kJ/mol (17%) off on average for molecules in water, and order 49 of 53 clearly different pairs rightly, but its differences are about as far off as the measured ones are large. Against films' etch rates it's 27 kJ/mol (30%) off for Si, Ge and their compounds, and 44 (54%) too low for metals' oxides. It orders only 24 of 35 clear pairs of films rightly, and wrongly makes nitride faster than silica in dilute HF, and Ge slower than Si in H₂O₂.", "The etchant's parts start together, and the cost of bringing them together from a dilute bath is left out."], "members": [{"member": "SiH₂–Si on an edge of a ten-atom cage cut from silicon and capped with H, as on a (100) face", "note": "Associative. Its zero leaves out the coming together of F⁻ and NH₄⁺ from a dilute bath, whose free energy is −6 kJ/mol by ωB97M-V at 1 mol/L, from three waters round each.", "ωB97M-V": 108.5, "PBE0-D3(BJ)": 113.9, "r²SCAN-D4": 109.5, "LC-ωPBE-D3(BJ)": 132.9, "ωB97M-V in C-PCM": 102.0}, {"member": "SiH(OH)–Si on an edge of a ten-atom cage cut from silicon and capped with H, as on a (100) face", "note": "Associative. Its zero leaves out the coming together of F⁻ and NH₄⁺ from a dilute bath, whose free energy is −6 kJ/mol by ωB97M-V at 1 mol/L, from three waters round each.", "ωB97M-V": 53.7, "PBE0-D3(BJ)": 58.7, "r²SCAN-D4": 59.3, "LC-ωPBE-D3(BJ)": 81.2, "ωB97M-V in C-PCM": 49.0}, {"member": "SiHF–Si on an edge of a ten-atom cage cut from silicon and capped with H, as on a (100) face", "note": "Associative. Its zero leaves out the coming together of F⁻ and NH₄⁺ from a dilute bath, whose free energy is −6 kJ/mol by ωB97M-V at 1 mol/L, from three waters round each.", "ωB97M-V": 65.4, "PBE0-D3(BJ)": 74.7, "r²SCAN-D4": 69.9, "LC-ωPBE-D3(BJ)": 92.7, "ωB97M-V in C-PCM": 60.2}, {"member": "Si(OH)₂–Si on an edge of a ten-atom cage cut from silicon and capped with H, as on a (100) face", "note": "Associative. Its zero leaves out the coming together of F⁻ and NH₄⁺ from a dilute bath, whose free energy is −6 kJ/mol by ωB97M-V at 1 mol/L, from three waters round each.", "ωB97M-V": 45.2, "PBE0-D3(BJ)": 47.2, "r²SCAN-D4": 45.6, "LC-ωPBE-D3(BJ)": 64.4, "ωB97M-V in C-PCM": 47.5}, {"member": "Si(OH)F–Si on an edge of a ten-atom cage cut from silicon and capped with H, as on a (100) face", "note": "Associative. Its zero leaves out the coming together of F⁻ and NH₄⁺ from a dilute bath, whose free energy is −6 kJ/mol by ωB97M-V at 1 mol/L, from three waters round each. Its record lists a doubt.", "ωB97M-V": 33.7, "PBE0-D3(BJ)": 41.9, "r²SCAN-D4": 40.2, "LC-ωPBE-D3(BJ)": 64.1, "ωB97M-V in C-PCM": 31.3}, {"member": "SiF₂–Si on an edge of a ten-atom cage cut from silicon and capped with H, as on a (100) face", "note": "Associative. Its zero leaves out the coming together of F⁻ and NH₄⁺ from a dilute bath, whose free energy is −6 kJ/mol by ωB97M-V at 1 mol/L, from three waters round each.", "ωB97M-V": 48.6, "PBE0-D3(BJ)": 58.1, "r²SCAN-D4": 50.3, "LC-ωPBE-D3(BJ)": 79.0, "ωB97M-V in C-PCM": 46.9}], "agreement": {"margin": 4.0, "all methods": {"on_each_member's_sign": {"agree": 6, "disagree": 0}, "on_each_pair's_order": {"agree": 11, "disagree": 0, "too_close_to_tell": 4}}, "PBE0-D3(BJ) against ωB97M-V": {"on_each_member's_sign": {"agree": 6, "disagree": 0}, "on_each_pair's_order": {"agree": 13, "disagree": 0, "too_close_to_tell": 2}, "mean_difference": 6.57, "mean_absolute_difference_as_percent_of_the_mean_size": 11.1, "mean_absolute_difference_in_changes_between_members_as_percent_of_their_mean_size": 12.1}, "r²SCAN-D4 against ωB97M-V": {"on_each_member's_sign": {"agree": 6, "disagree": 0}, "on_each_pair's_order": {"agree": 14, "disagree": 0, "too_close_to_tell": 1}, "mean_difference": 3.28, "mean_absolute_difference_as_percent_of_the_mean_size": 5.5, "mean_absolute_difference_in_changes_between_members_as_percent_of_their_mean_size": 10.7}, "LC-ωPBE-D3(BJ) against ωB97M-V": {"on_each_member's_sign": {"agree": 6, "disagree": 0}, "on_each_pair's_order": {"agree": 12, "disagree": 0, "too_close_to_tell": 3}, "mean_difference": 26.5, "mean_absolute_difference_as_percent_of_the_mean_size": 44.8, "mean_absolute_difference_in_changes_between_members_as_percent_of_their_mean_size": 16.9}, "ωB97M-V in C-PCM against ωB97M-V": {"on_each_member's_sign": {"agree": 6, "disagree": 0}, "on_each_pair's_order": {"agree": 12, "disagree": 0, "too_close_to_tell": 3}, "mean_difference": -3.03, "mean_absolute_difference_as_percent_of_the_mean_size": 6.4, "mean_absolute_difference_in_changes_between_members_as_percent_of_their_mean_size": 12.9}}}, {"quantity": "the path's highest free energy above the separate reactants at 25 °C, in kJ/mol", "methods_and_checks": ["Each cluster is a free molecule, whose name gives the bond that breaks after a dash, or as atoms 1 and 2 of its SMILES, and one step's rate isn't a film's etch rate. The functionals' values are def2-TZVPD single points by PySCF 2.15.1, in SMD water unless another continuum is named, on B3LYP-D4's structures, which a learned potential proposed, and with B3LYP-D4's vibrations. Any CCSD(T) is Psi4 1.11's DLPNO, with MP2's correction to the basis limit and ωB97M-V's solvation. The separate reactants are the cluster alone, and the etchant with its waters, each at 1 mol/L but for water, which is pure. Every method's barrier is along the path whose top is the lowest found by ωB97M-V, though it may start from a minimum beside that path, and every method's highest free energy is on that same path, which needn't be the lowest by the other methods. These calculations missed their check against measurements. ωB97M-V's barriers are 13 kJ/mol (17%) off on average for molecules in water, and order 49 of 53 clearly different pairs rightly, but its differences are about as far off as the measured ones are large. Against films' etch rates it's 27 kJ/mol (30%) off for Si, Ge and their compounds, and 44 (54%) too low for metals' oxides. It orders only 24 of 35 clear pairs of films rightly, and wrongly makes nitride faster than silica in dilute HF, and Ge slower than Si in H₂O₂.", "The etchant's parts start together, and the cost of bringing them together from a dilute bath is left out."], "members": [{"member": "SiH₂–Si on an edge of a ten-atom cage cut from silicon and capped with H, as on a (100) face", "ωB97M-V": 108.5, "PBE0-D3(BJ)": 113.9, "r²SCAN-D4": 109.5, "LC-ωPBE-D3(BJ)": 132.9, "ωB97M-V in C-PCM": 102.0}, {"member": "SiH(OH)–Si on an edge of a ten-atom cage cut from silicon and capped with H, as on a (100) face", "ωB97M-V": 53.7, "PBE0-D3(BJ)": 58.7, "r²SCAN-D4": 59.3, "LC-ωPBE-D3(BJ)": 81.2, "ωB97M-V in C-PCM": 49.0}, {"member": "SiHF–Si on an edge of a ten-atom cage cut from silicon and capped with H, as on a (100) face", "ωB97M-V": 65.4, "PBE0-D3(BJ)": 74.7, "r²SCAN-D4": 69.9, "LC-ωPBE-D3(BJ)": 92.7, "ωB97M-V in C-PCM": 60.2}, {"member": "Si(OH)₂–Si on an edge of a ten-atom cage cut from silicon and capped with H, as on a (100) face", "ωB97M-V": 45.2, "PBE0-D3(BJ)": 47.2, "r²SCAN-D4": 45.6, "LC-ωPBE-D3(BJ)": 64.4, "ωB97M-V in C-PCM": 47.5}, {"member": "Si(OH)F–Si on an edge of a ten-atom cage cut from silicon and capped with H, as on a (100) face", "ωB97M-V": 33.7, "PBE0-D3(BJ)": 41.9, "r²SCAN-D4": 40.2, "LC-ωPBE-D3(BJ)": 64.1, "ωB97M-V in C-PCM": 31.3}, {"member": "SiF₂–Si on an edge of a ten-atom cage cut from silicon and capped with H, as on a (100) face", "ωB97M-V": 47.2, "PBE0-D3(BJ)": 58.1, "r²SCAN-D4": 50.3, "LC-ωPBE-D3(BJ)": 79.0, "ωB97M-V in C-PCM": 45.3}], "agreement": {"margin": 4.0, "all methods": {"on_each_member's_sign": {"agree": 6, "disagree": 0}, "on_each_pair's_order": {"agree": 11, "disagree": 0, "too_close_to_tell": 4}}, "PBE0-D3(BJ) against ωB97M-V": {"on_each_member's_sign": {"agree": 6, "disagree": 0}, "on_each_pair's_order": {"agree": 13, "disagree": 0, "too_close_to_tell": 2}, "mean_difference": 6.8, "mean_absolute_difference_as_percent_of_the_mean_size": 11.5, "mean_absolute_difference_in_changes_between_members_as_percent_of_their_mean_size": 13.6}, "r²SCAN-D4 against ωB97M-V": {"on_each_member's_sign": {"agree": 6, "disagree": 0}, "on_each_pair's_order": {"agree": 14, "disagree": 0, "too_close_to_tell": 1}, "mean_difference": 3.52, "mean_absolute_difference_as_percent_of_the_mean_size": 6.0, "mean_absolute_difference_in_changes_between_members_as_percent_of_their_mean_size": 10.4}, "LC-ωPBE-D3(BJ) against ωB97M-V": {"on_each_member's_sign": {"agree": 6, "disagree": 0}, "on_each_pair's_order": {"agree": 12, "disagree": 0, "too_close_to_tell": 3}, "mean_difference": 26.8, "mean_absolute_difference_as_percent_of_the_mean_size": 45.4, "mean_absolute_difference_in_changes_between_members_as_percent_of_their_mean_size": 18.4}, "ωB97M-V in C-PCM against ωB97M-V": {"on_each_member's_sign": {"agree": 6, "disagree": 0}, "on_each_pair's_order": {"agree": 12, "disagree": 0, "too_close_to_tell": 3}, "mean_difference": -3.07, "mean_absolute_difference_as_percent_of_the_mean_size": 6.5, "mean_absolute_difference_in_changes_between_members_as_percent_of_their_mean_size": 12.7}}}]}